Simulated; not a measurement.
{"material": "I-4 ZnAl₂Te₄(100) on I4/m Ba₂CaWO₆(110)", "family": "junctions of semiconductors and insulators", "design": {"substrate": "Ba2CaWO6", "film": "ZnAl2Te4", "fit": 1}, "method": "One abrupt interface between two stoichiometric slabs in vacuum, at 0 K, with the film strained to the substrate. Indices are on the axes of each space group's standard setting. Each crystal was relaxed beforehand in r²SCAN+rVV10 in VASP. The learned potential PET-MAD ranked its faces and endings, and with D3 chose the arrangement, and but for magnetic metals and some other magnets set the film's thinning and inner displacements and each slab's far face, which DFT holds as they are. r²SCAN+rVV10 in our DFT code (PAW, 480 eV, dipole correction) relaxed up to 6 Å on each side of the interface, and the same atoms of each slab alone, for up to three pairs of endings. The values are those of the pair with the highest work of separation less the cost of its two cuts, which is the potential's less what the bare slabs gain in DFT. Band edges are those of the unstrained bulk crystals in HSE06, plus any spin–orbit shift from r²SCAN in VASP, lined up by the atoms' potentials in each slab's middle, and followed to the interface along any field there.", "check_against_measurements": {"summary": "The valence offsets were compared with published measurements on 103 pairs, whatever face was measured, and the conduction offsets on 40, many of them derived from measured gaps. They were 0.91 and 0.93 eV off (root mean square). Half of the valence offsets were within 0.38 eV, but 19 missed by over 1 eV, and the worst by 3.9 eV. Sorted afterwards, those with a face that is said to be made neutral by a partly filled plane, or with a warning of a field, did no better than predicting no change, and those with a gap of over 6 eV were about 1.2 eV off. The work and the dipole are unchecked. About a fifth of the library was added after this comparison: most of its magnets, ordered alloys and semimetals, every crystal of over 24 atoms, and those with Pr, Nd or a noble gas.", "properties": {"valence offset": {"bar": "missed, with a mean error in a change of 0.92 eV, against a bar of 0.35 and 1.76 for predicting no change", "least_change_taken_as_resolved": "0.95 eV"}, "conduction offset": {"bar": "missed, with a mean error in a change of 0.70 eV, against a bar of 0.35 and 1.42 for predicting no change", "least_change_taken_as_resolved": "0.95 eV"}}}, "known_limit": "Our DFT code often warns that a k-mesh, which is shifted off Γ, lacks the crystal's symmetry. For 107 bulk crystals with that warning, the HSE06 gaps were within 0.1 eV of VASP's. Its effect on the slabs is untested.", "warnings": ["Nothing tests how far the two crystals would react in time, or whether this interface could be grown. Other faces, endings or oxygen contents can give very different values."], "caution": "Some of these results are doubtful; see the notes after them.", "substrate": {"formula": "Ba2CaWO6", "space_group": "I4/m", "lattice_lengths_A": [5.925, 5.925, 8.382], "face": "(110)", "cells_in_the_ending": 1, "outer_planes_before_relaxing": "Ba₂O, O at 0.3 Å, CaWO₄ at 2.3 Å", "on_the_relaxed_bare_face": "each element's outermost atom lies at a depth of 0.0 Å for O, 0.3 Å for Ba, 2.2 Å for Ca and 2.3 Å for W", "hse06_gap_eV": 4.25, "r2scan_rvv10_gap_without_spin_orbit_coupling_eV": 3.27, "spin_orbit_coupling_included": true, "bare_ionisation_energy_eV": 5.33, "bare_electron_affinity_eV": 1.09}, "film": {"formula": "ZnAl2Te4", "space_group": "I-4", "lattice_lengths_A": [6.006, 6.006, 11.836], "face": "(100)", "cells_in_the_ending": 1, "outer_planes_before_relaxing": "Te₂, ZnAl₂ at 1.6 Å (the cut goes through a plane of Te₄, and leaves it partly filled, with Te₂)", "on_the_relaxed_bare_face": "each element's outermost atom lies at a depth of 0.0 Å for Te, 1.5 Å for Al and 2.0 Å for Zn", "note": "The lattice lengths are the unstrained crystal's, and the bare levels the strained film's.", "hse06_gap_eV": 2.2, "r2scan_rvv10_gap_without_spin_orbit_coupling_eV": 2.06, "spin_orbit_coupling_included": true, "bare_ionisation_energy_eV": 6.09, "bare_electron_affinity_eV": 3.89}, "fit": "1 cell of ZnAl₂Te₄(100) on 2 of Ba₂CaWO₆(110), with [010] along [1-11], in 70.2 Å² and 142 atoms; the film is strained by +0.1% and −1.3% in the plane and +0.7% along its normal", "values": {"valence_offset_eV": 1.21, "conduction_offset_eV": -0.84, "work_of_separation_J_per_m2": 0.34, "shortest_distance_across_A": 2.24, "interface_dipole_eV": 1.96, "alignment": "straddling (type I), with the lower conduction edge in ZnAl₂Te₄ and the higher valence edge in ZnAl₂Te₄"}, "standard_errors": {}, "definitions": {"valence_offset_eV": "The film's valence edge less the substrate's.", "conduction_offset_eV": "The film's conduction edge less the substrate's.", "work_of_separation_J_per_m2": "The energy to part the interface into two relaxed slabs, with the film still strained.", "shortest_distance_across_A": "The shortest distance between an atom of the substrate and one of the film.", "interface_dipole_eV": "How far joining raises the film's levels against the substrate's, from where a common vacuum level puts them."}, "search": ["the learned potential PET-MAD, with D3's dispersion, relaxed 64 placings of 2 pairs of endings, and has a work of separation of 0.37 J/m² for this one", "Ba₂CaWO₆ ends, before relaxing and in one cell of its face, in Ba₂O, O at 0.3 Å, CaWO₄ at 2.3 Å", "ZnAl₂Te₄ ends, before relaxing and in one cell of its face, in Te₂, ZnAl₂ at 1.6 Å (the cut goes through a plane of Te₄, and leaves it partly filled, with Te₂)"], "other_endings": ["in the same DFT with Ba₂CaWO₆ ending in CaWO₄, Ba₂O at 2.1 Å, O at 2.3 Å, which ranks 0.12 J/m² behind: valence offset +0.30 eV, conduction offset −1.75 eV, dipole +0.04 eV and work of separation 0.21 J/m², with a bare ionisation energy of 6.35 eV for Ba₂CaWO₆ and Te–O nearest across (its joined cell's furthest atom, of Al, moved 0.74 Å)"], "bonding": "shortest distance across 2.24 Å (Te–O, the film's atom first); contacts within 1.17 times their covalent radii and 0.7 Å of both atoms' shortest: Te–O 1.4 per nm² at 2.24 Å, Te–Ba 2.8 per nm² at 3.74–3.78 Å", "structure": {"cell_A": [[5.926, 0.0, 0.0], [-0.004, 11.852, 0.0], [0.0, 0.0, 53.76]], "symbols": "O Ca W O O O O Ba Ba O O Ca W O O O O Ba Ba O O Ca W O O O O Ba Ba O O Ca W O O O O Ba Ba O O Ca W O O O O Ba Ba O O Ca W O O O O Ba Ba O O Ca W O O O O Ba Ba O O Ca W O O O O Ba Ba O O Ca W O O O O Ba Ba O O Ca W O O O O Ba Ba O Te Te Zn Al Al Te Te Te Te Zn Al Al Te Te Te Te Zn Al Al Te Te Te Te Zn Al Al Te Te Te Te Zn Al Al Te Te Te Te Zn Al Al Te Te", "substrate_atoms": 100, "positions_from_the_learned_potential_A": [[4.61, 4.61, 6.91], [2.97, 2.97, 6.77], [5.92, 5.92, 7.16], [1.33, 4.61, 6.96], [4.61, 1.33, 6.96], [1.33, 1.33, 6.99], [5.89, 5.89, 8.97], [2.96, 5.93, 8.94], [0.01, 2.96, 8.94], [3.0, 3.0, 9.13], [1.6, 1.61, 11.03], [-0.0, 5.93, 11.17], [2.96, 2.96, 11.06], [4.32, 1.6, 11.09], [1.61, 4.32, 11.09], [4.32, 4.32, 11.14], [2.92, 2.92, 13.01], [-0.0, 2.96, 13.18], [2.96, 5.93, 13.18], [0.04, 0.04, 13.36], [4.57, 4.57, 15.22], [2.96, 2.96, 15.28], [-0.0, 5.93, 15.28], [1.36, 4.57, 15.28], [4.57, 1.36, 15.28], [1.36, 1.36, 15.33], [5.89, 5.89, 17.2], [2.96, 5.93, 17.37], [-0.0, 2.96, 17.37], [3.0, 3.0, 17.55], [1.6, 1.6, 19.41], [-0.0, 5.93, 19.47], [2.96, 2.96, 19.47], [4.32, 1.6, 19.47], [1.6, 4.32, 19.47], [4.32, 4.32, 19.52], [2.92, 2.95, 21.39], [0.0, 2.98, 21.54], [2.95, 5.92, 21.55], [0.06, 11.83, 21.71], [4.81, 4.38, 23.69], [2.99, 2.98, 23.74], [0.02, 5.94, 23.71], [1.58, 4.8, 23.77], [4.37, 1.16, 23.57], [1.13, 1.58, 23.62], [5.85, 6.02, 25.6], [3.01, 6.2, 25.7], [0.18, 2.98, 25.73], [2.74, 2.65, 25.97], [4.61, 10.54, 6.91], [2.97, 8.89, 6.77], [5.92, 11.85, 7.16], [1.33, 10.53, 6.96], [4.61, 7.26, 6.96], [1.33, 7.25, 6.99], [5.88, 11.81, 8.97], [2.96, 0.01, 8.94], [0.0, 8.89, 8.94], [3.0, 8.93, 9.13], [1.6, 7.54, 11.03], [0.0, 0.0, 11.17], [2.96, 8.89, 11.06], [4.32, 7.53, 11.09], [1.61, 10.25, 11.09], [4.32, 10.25, 11.14], [2.92, 8.85, 13.01], [-0.0, 8.89, 13.18], [2.96, 11.85, 13.18], [0.04, 5.96, 13.36], [4.56, 10.49, 15.22], [2.96, 8.89, 15.28], [-0.0, 11.85, 15.28], [1.35, 10.49, 15.28], [4.56, 7.28, 15.28], [1.36, 7.28, 15.33], [5.88, 11.81, 17.2], [2.96, 11.85, 17.37], [-0.0, 8.89, 17.37], [3.0, 8.93, 17.55], [1.6, 7.53, 19.41], [-0.0, 11.85, 19.47], [2.96, 8.89, 19.47], [4.32, 7.53, 19.47], [1.6, 10.25, 19.47], [4.32, 10.25, 19.52], [2.91, 8.86, 21.38], [5.92, 8.88, 21.55], [2.96, 0.0, 21.54], [0.11, 5.9, 21.76], [4.8, 10.3, 23.57], [2.97, 8.93, 23.7], [0.01, 0.03, 23.65], [1.57, 10.74, 23.73], [4.4, 7.08, 23.54], [1.17, 7.5, 23.71], [5.81, 0.0, 25.54], [3.05, 0.08, 25.71], [5.81, 8.96, 25.67], [3.32, 8.69, 25.92], [0.59, 6.52, 46.99], [3.67, 9.62, 46.9], [1.72, 5.6, 44.96], [2.53, 10.57, 44.88], [5.13, 8.0, 45.47], [3.69, 0.79, 43.87], [0.55, 3.53, 43.83], [0.64, 9.38, 43.64], [3.62, 6.75, 43.63], [5.09, 11.05, 42.22], [5.08, 5.1, 42.23], [2.12, 2.16, 42.22], [0.72, 6.67, 40.8], [3.51, 9.46, 40.78], [3.7, 3.54, 40.65], [0.58, 0.75, 40.63], [2.13, 5.1, 39.2], [2.13, 11.03, 39.2], [5.09, 8.07, 39.21], [3.68, 0.75, 37.78], [0.55, 3.54, 37.76], [0.74, 9.46, 37.63], [3.54, 6.67, 37.61], [5.09, 11.03, 36.18], [5.09, 5.11, 36.18], [2.13, 2.14, 36.18], [0.72, 6.67, 34.75], [3.51, 9.46, 34.74], [3.7, 3.54, 34.6], [0.58, 0.75, 34.59], [2.14, 5.13, 33.18], [2.12, 11.02, 33.18], [5.08, 8.05, 33.17], [3.59, 0.84, 31.79], [0.64, 3.51, 31.72], [0.75, 9.43, 31.56], [3.52, 6.71, 31.51], [5.43, 11.46, 30.54], [4.6, 4.6, 30.46], [2.08, 2.09, 29.97], [3.5, 3.57, 28.35], [0.66, 0.54, 28.5]], "relaxed_positions_A": [[4.61, 4.61, 6.91], [2.97, 2.97, 6.77], [5.92, 5.92, 7.16], [1.33, 4.61, 6.96], [4.61, 1.33, 6.96], [1.33, 1.33, 6.99], [5.89, 5.89, 8.97], [2.96, 5.93, 8.94], [0.01, 2.96, 8.94], [3.0, 3.0, 9.13], [1.6, 1.61, 11.03], [-0.0, 5.93, 11.17], [2.96, 2.96, 11.06], [4.32, 1.6, 11.09], [1.61, 4.32, 11.09], [4.32, 4.32, 11.14], [2.92, 2.92, 13.01], [-0.0, 2.96, 13.18], [2.96, 5.93, 13.18], [0.04, 0.04, 13.36], [4.57, 4.57, 15.22], [2.96, 2.96, 15.28], [-0.0, 5.93, 15.28], [1.36, 4.57, 15.28], [4.57, 1.36, 15.28], [1.36, 1.36, 15.33], [5.89, 5.89, 17.2], [2.96, 5.93, 17.37], [-0.0, 2.96, 17.37], [3.0, 3.0, 17.55], [1.6, 1.6, 19.41], [-0.0, 5.93, 19.47], [2.96, 2.96, 19.47], [4.32, 1.6, 19.47], [1.6, 4.32, 19.47], [4.32, 4.32, 19.52], [2.92, 2.94, 21.4], [0.01, 2.97, 21.53], [2.95, 5.92, 21.54], [0.07, 11.92, 21.72], [4.78, 4.4, 23.68], [2.99, 2.99, 23.73], [0.01, 5.94, 23.71], [1.55, 4.77, 23.79], [4.42, 1.21, 23.63], [1.19, 1.54, 23.72], [5.83, 6.0, 25.61], [2.98, 6.25, 25.68], [0.12, 2.98, 25.69], [2.84, 2.73, 26.02], [4.61, 10.54, 6.91], [2.97, 8.89, 6.77], [5.92, 11.85, 7.16], [1.33, 10.53, 6.96], [4.61, 7.26, 6.96], [1.33, 7.25, 6.99], [5.88, 11.81, 8.97], [2.96, 0.01, 8.94], [0.0, 8.89, 8.94], [3.0, 8.93, 9.13], [1.6, 7.54, 11.03], [0.0, 0.0, 11.17], [2.96, 8.89, 11.06], [4.32, 7.53, 11.09], [1.61, 10.25, 11.09], [4.32, 10.25, 11.14], [2.92, 8.85, 13.01], [-0.0, 8.89, 13.18], [2.96, 11.85, 13.18], [0.04, 5.96, 13.36], [4.56, 10.49, 15.22], [2.96, 8.89, 15.28], [-0.0, 11.85, 15.28], [1.35, 10.49, 15.28], [4.56, 7.28, 15.28], [1.36, 7.28, 15.33], [5.88, 11.81, 17.2], [2.96, 11.85, 17.37], [-0.0, 8.89, 17.37], [3.0, 8.93, 17.55], [1.6, 7.53, 19.41], [-0.0, 11.85, 19.47], [2.96, 8.89, 19.47], [4.32, 7.53, 19.47], [1.6, 10.25, 19.47], [4.32, 10.25, 19.52], [2.91, 8.85, 21.38], [5.93, 8.87, 21.52], [2.97, 0.01, 21.53], [0.1, 5.9, 21.76], [4.75, 10.34, 23.51], [2.97, 8.92, 23.66], [0.01, 0.02, 23.65], [1.54, 10.7, 23.68], [4.42, 7.12, 23.56], [1.2, 7.46, 23.72], [5.8, -0.09, 25.53], [3.03, -0.05, 25.67], [5.82, 8.96, 25.64], [3.28, 8.81, 25.88], [0.56, 6.52, 46.96], [3.64, 9.63, 46.87], [1.7, 5.61, 44.93], [2.5, 10.57, 44.85], [5.1, 8.01, 45.44], [3.66, 0.8, 43.84], [0.52, 3.54, 43.8], [0.61, 9.39, 43.61], [3.59, 6.76, 43.6], [5.07, 11.06, 42.19], [5.06, 5.11, 42.2], [2.09, 2.16, 42.19], [0.69, 6.68, 40.77], [3.48, 9.47, 40.76], [3.67, 3.55, 40.62], [0.55, 0.76, 40.61], [2.1, 5.11, 39.17], [2.1, 11.04, 39.17], [5.06, 8.08, 39.18], [3.66, 0.76, 37.75], [0.52, 3.55, 37.73], [0.71, 9.47, 37.6], [3.51, 6.68, 37.58], [5.06, 11.04, 36.15], [5.06, 5.12, 36.15], [2.1, 2.15, 36.15], [0.69, 6.68, 34.73], [3.48, 9.47, 34.71], [3.67, 3.55, 34.57], [0.55, 0.76, 34.56], [2.1, 5.16, 33.11], [2.09, 11.02, 33.14], [5.04, 8.04, 33.13], [3.55, 0.86, 31.76], [0.62, 3.56, 31.63], [0.72, 9.42, 31.54], [3.51, 6.7, 31.47], [5.4, 11.47, 30.55], [4.37, 4.4, 30.42], [2.07, 2.14, 29.92], [3.37, 3.46, 28.08], [0.65, 0.51, 28.5]], "largest_force_eV_per_A": 0.049}, "notes_on_the_results": {"warnings": ["ZnAl₂Te₄'s bare levels, and so the dipole, are those of its partly filled plane, and may be far from a real surface's. So may the line-up, where the crystals hardly bond."]}, "run_times": ["structure search with the learned potential PET-MAD and D3 (142 atoms): 583 s on 16 vCPUs (AMD EPYC).", "r²SCAN+rVV10 potentials and edges of a bulk crystal in our DFT code, 2 runs (7 to 10 atoms): 11 to 16 s each on 16 vCPUs (Intel Xeon).", "HSE06 band edges of a bulk crystal in our DFT code, 2 runs (7 to 10 atoms): 9 to 11 s each on 16 vCPUs (AMD EPYC).", "r²SCAN+rVV10 relaxation of a slab in our DFT code, 5 runs (42 to 142 atoms): 71 to 1,313 s each on 16 vCPUs (Intel Xeon).", "r²SCAN+rVV10 single point of a slab in our DFT code, 5 runs (42 to 142 atoms): 35 to 390 s each on 16 vCPUs (Intel Xeon)."]}